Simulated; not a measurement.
{"formula": "YMg5Au2", "space_group": "Immm", "property": "orbital make-up of the electronic states", "method": {"name": "r²SCAN, with Löwdin's projections of the states", "program": "our DFT code", "known_error": "In our tests on 61 crystals, our DFT code and VASP agreed within 0.05 eV on a centre and 1 point on a share nine times in ten, but another choice of orbitals often changes a share by 10 to 60% of itself, and typically moves a centre by 0.1 eV, or by 0.3 for an early metal's d and 0.7 for a metal's p."}, "notes": ["Our DFT code projects the states on free atoms' orbitals, made orthogonal by Löwdin's method, and our own script averages over energy, so counts and shares are approximate.", "A shell's centre is the mean energy of the middle 80% of its filled states, over all its element's atoms, and its marks are the means around their 10% and 90% points. Its count includes its share of the bonds, so a formally empty shell has one too.", "Energies are from the Fermi level, and states are counted down to −12 eV, or −17 for Y 4d. A shell may have gaps between its marks, so its centre is a mean and needn't be a level. Weight in a distant band can pull a mark far out, and the centre too.", "Densities of states are of both spins, and are converged to about 5%, except beside narrow peaks and in dips. Those at the Fermi level are averaged over about 0.1 eV, so beside a steep edge they take in its tail.", "The d shell of Y is wide enough to take in part of the neighbours' states, so its weight in the filled states and at the Fermi level can be too high.", "These states are calculated without spin–orbit coupling, which would split Au 5d."], "caution": "Some of these results are doubtful; see the notes after them.", "structure": {"cell": {"a": 3.93, "b": 8.482, "c": 10.432}, "sites": [["Y", "2a", 0, 0, 0], ["Mg", "2d", 0.5, 0, 0.5], ["Mg", "8l", 0, 0.1898, 0.3461], ["Au", "4j", 0.5, 0, 0.2264]], "relaxed_in": "r²SCAN", "starting_structure": "a guess, made by putting other elements into a known structure and scaling its cell"}, "values": {"filled_shells": {"Y 4d": {"electrons_per_atom": 2.3, "centre_eV": -1.85, "lower_mark_eV": -5.3, "upper_mark_eV": -0.2}, "Au 5d": {"electrons_per_atom": 9.8, "centre_eV": -5.22, "lower_mark_eV": -5.6, "upper_mark_eV": -4.7}}, "states_at_the_fermi_level_per_eV_per_atom": 0.47, "mean_states_per_eV_per_atom_in_ranges_from_the_fermi_level": {"−1.5 to 0 eV": 0.43, "−0.3 to 0 eV": 0.47, "0 to 0.3 eV": 0.44, "0 to 1.5 eV": 0.4}, "shares_at_the_fermi_level_percent": {"Y 4d": 31, "Au 5d": 3, "the rest": 66}, "states_at_the_fermi_level_per_eV_per_atom_of_its_element": {"Y 4d": 1.17, "Au 5d": 0.051}}, "ground_state": {"method": "r²SCAN", "program": "our DFT code", "energy_above_hull_meV_per_atom": 36, "magnetic_order": "none"}, "notes_on_the_results": {"notes": ["Within 1.5 eV of the Fermi level the density of states, per eV and atom and averaged over about 0.1 eV, is highest (0.49) at −0.85 eV. Within 1.5 eV of the Fermi level it is lowest (0.33) at the lower end of that range.", "The rest of the states lies in shells that aren't named, such as most elements' outer s, or in no orbital, as between the atoms. At the Fermi level it is so large that the named shells are a poor description. Most metals' empty p shells aren't projected on, so their neighbours' counts and shares take in part of that weight."]}, "run_times": {"this_property": ["Our DFT code, r²SCAN single point with density of states (8 atoms, 10×10×10 k-mesh, 18×18×18 k-mesh for the density of states): 52 s on 16 vCPUs (Intel Xeon)."]}}